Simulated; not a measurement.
{"series": "Selective deposition: MoCp₂H₂ [bis(cyclopentadienyl)dihydridomolybdenum] on a layer of AcOH [acetic acid] on each surface", "what_changes": "the surface", "about": "These values are gathered from the members' own records, and the series may have further members that aren't given here. A pair of members is compared in the methods that have both. The methods disagree on it if two put it in opposite orders, each by more than any stated margin, and it's otherwise too close to tell if one is within that margin. Signs are counted likewise. A percentage is null where the mean size is within the margin. Agreement between methods doesn't show that they're right.", "quantities": [{"quantity": "the whole precursor's adsorption energy on the full layer, in eV", "methods_and_checks": ["Plane-wave PAW DFT on slabs in the DFT code. Learned potentials proposed the structures, r²SCAN+rVV10 converged them, and any other method is a single point on those. Energies have no zero-point terms. Each member has the fastest of its searched reactions, by transition-state theory at 250 °C and 10 Pa, so the sort can change along the series. A product can fall back until its by-product leaves, or until a further step uses it up, which is assumed to take a second. An H atom that splits off an arriving molecule on a metal is assumed not to return. The layer is one packing in a small periodic cell, on an ideal slab, and a missing molecule repeats in every cell. A real layer has a range of gaps, and boundaries and dirt, and can spread aside to make room. A co-reactant can also change it, as by hydrolysing a silane's remaining ligands. So these numbers don't say whether a real film grows. No barrier in a layer has been checked against a measurement. Forty cases on layers were searched again, from another seed and with twice the effort. In r²SCAN+rVV10, 76 bound states moved by 0.06 eV on average (5% of the binding), and three were lower by 0.2 to 0.9 eV. 126 reactions' tops moved by 0.15 eV (13% of their mean distance from the gas's level): 12 were lower by 0.2 to 1.3 eV, and 14 higher by 0.2 to 1.0. So the fastest rate at 250 °C moved over a hundredfold on 17 of 75 faces. Both searches share their potentials and their rules for sites, and can miss the same path. These are calculated steps on ideal slabs, and no forecast of whether or where a film grows, even where the methods agree. A rule that we built on such steps called 22 of 50 published cases of selective deposition rightly (44%), where always saying “no selectivity” gets 25."], "members": [{"member": "amorphous SiO₂ with 4.1 OH per nm²", "r²SCAN+rVV10": -0.75, "rev-vdW-DF2": -0.67, "optB88-vdW": -0.95, "HSE06-D3(BJ)": -0.79, "ωB97M-V": -0.83}, {"member": "amorphous Si₃N₄ with 4.3 NH₂ and 4.3 NH per nm²", "r²SCAN+rVV10": -0.84, "rev-vdW-DF2": -0.75, "optB88-vdW": -1.03, "HSE06-D3(BJ)": -0.91}, {"member": "bare Mo(110)", "r²SCAN+rVV10": -0.84, "rev-vdW-DF2": -0.71, "optB88-vdW": -0.96}, {"member": "bare TiN(100)", "r²SCAN+rVV10": -0.55, "rev-vdW-DF2": -0.42, "optB88-vdW": -0.64}, {"member": "bare W(110)", "r²SCAN+rVV10": -0.51, "rev-vdW-DF2": -0.43, "optB88-vdW": -0.61}]}, {"quantity": "the energy of the fastest reaction's top on the full layer, from the reactants, in eV", "methods_and_checks": ["Plane-wave PAW DFT on slabs in the DFT code. Learned potentials proposed the structures, r²SCAN+rVV10 converged them, and any other method is a single point on those. Energies have no zero-point terms. Each member has the fastest of its searched reactions, by transition-state theory at 250 °C and 10 Pa, so the sort can change along the series. A product can fall back until its by-product leaves, or until a further step uses it up, which is assumed to take a second. An H atom that splits off an arriving molecule on a metal is assumed not to return. The layer is one packing in a small periodic cell, on an ideal slab, and a missing molecule repeats in every cell. A real layer has a range of gaps, and boundaries and dirt, and can spread aside to make room. A co-reactant can also change it, as by hydrolysing a silane's remaining ligands. So these numbers don't say whether a real film grows. No barrier in a layer has been checked against a measurement. Forty cases on layers were searched again, from another seed and with twice the effort. In r²SCAN+rVV10, 76 bound states moved by 0.06 eV on average (5% of the binding), and three were lower by 0.2 to 0.9 eV. 126 reactions' tops moved by 0.15 eV (13% of their mean distance from the gas's level): 12 were lower by 0.2 to 1.3 eV, and 14 higher by 0.2 to 1.0. So the fastest rate at 250 °C moved over a hundredfold on 17 of 75 faces. Both searches share their potentials and their rules for sites, and can miss the same path. These are calculated steps on ideal slabs, and no forecast of whether or where a film grows, even where the methods agree. A rule that we built on such steps called 22 of 50 published cases of selective deposition rightly (44%), where always saying “no selectivity” gets 25."], "members": [{"member": "amorphous Si₃N₄ with 4.3 NH₂ and 4.3 NH per nm²", "note": "N–H* + MoCp₂H₂ → N–MoH(C₅H₅)₂* + H₂.", "r²SCAN+rVV10": 2.37, "rev-vdW-DF2": 2.5, "optB88-vdW": 2.12, "HSE06-D3(BJ)": 2.52}, {"member": "bare Mo(110)", "note": "MoCp₂H₂ → MoH(C₅H₅)₂* + H*.", "r²SCAN+rVV10": -0.07, "rev-vdW-DF2": 0.17, "optB88-vdW": -0.11}, {"member": "bare TiN(100)", "note": "[C₂H₃O₂]* + MoCp₂H₂ → H* + [C₂H₃O₂]MoH(C₅H₅)₂*, where the inhibitor's group is in square brackets.", "r²SCAN+rVV10": 2.71, "rev-vdW-DF2": 2.94, "optB88-vdW": 2.58}, {"member": "bare W(110)", "note": "MoCp₂H₂ → MoH(C₅H₅)₂* + H*. Its top is a constrained structure, and no saddle. Somewhere on its path inhibitors have moved across the face, with no barrier calculated for that.", "r²SCAN+rVV10": 4.93, "rev-vdW-DF2": 5.2, "optB88-vdW": 4.88}]}, {"quantity": "the whole precursor's adsorption energy on the layer with one molecule missing, in eV", "methods_and_checks": ["Plane-wave PAW DFT on slabs in the DFT code. Learned potentials proposed the structures, r²SCAN+rVV10 converged them, and any other method is a single point on those. Energies have no zero-point terms. Each member has the fastest of its searched reactions, by transition-state theory at 250 °C and 10 Pa, so the sort can change along the series. A product can fall back until its by-product leaves, or until a further step uses it up, which is assumed to take a second. An H atom that splits off an arriving molecule on a metal is assumed not to return. The layer is one packing in a small periodic cell, on an ideal slab, and a missing molecule repeats in every cell. A real layer has a range of gaps, and boundaries and dirt, and can spread aside to make room. A co-reactant can also change it, as by hydrolysing a silane's remaining ligands. So these numbers don't say whether a real film grows. No barrier in a layer has been checked against a measurement. Forty cases on layers were searched again, from another seed and with twice the effort. In r²SCAN+rVV10, 76 bound states moved by 0.06 eV on average (5% of the binding), and three were lower by 0.2 to 0.9 eV. 126 reactions' tops moved by 0.15 eV (13% of their mean distance from the gas's level): 12 were lower by 0.2 to 1.3 eV, and 14 higher by 0.2 to 1.0. So the fastest rate at 250 °C moved over a hundredfold on 17 of 75 faces. Both searches share their potentials and their rules for sites, and can miss the same path. These are calculated steps on ideal slabs, and no forecast of whether or where a film grows, even where the methods agree. A rule that we built on such steps called 22 of 50 published cases of selective deposition rightly (44%), where always saying “no selectivity” gets 25."], "members": [{"member": "amorphous SiO₂ with 4.1 OH per nm²", "r²SCAN+rVV10": -0.67, "rev-vdW-DF2": -0.59, "optB88-vdW": -0.85, "HSE06-D3(BJ)": -0.69, "ωB97M-V": -0.74}, {"member": "amorphous Si₃N₄ with 4.3 NH₂ and 4.3 NH per nm²", "r²SCAN+rVV10": -0.87, "rev-vdW-DF2": -0.76, "optB88-vdW": -1.04, "HSE06-D3(BJ)": -0.91, "ωB97M-V": -1.01}, {"member": "bare Mo(110)", "r²SCAN+rVV10": -1.05, "rev-vdW-DF2": -0.86, "optB88-vdW": -1.1}, {"member": "bare TiN(100)", "r²SCAN+rVV10": -1.2, "rev-vdW-DF2": -1.0, "optB88-vdW": -1.31}, {"member": "bare W(110)", "r²SCAN+rVV10": -0.44, "rev-vdW-DF2": -0.37, "optB88-vdW": -0.56}]}, {"quantity": "the energy of the fastest reaction's top on the layer with one molecule missing, from the reactants, in eV", "methods_and_checks": ["Plane-wave PAW DFT on slabs in the DFT code. Learned potentials proposed the structures, r²SCAN+rVV10 converged them, and any other method is a single point on those. Energies have no zero-point terms. Each member has the fastest of its searched reactions, by transition-state theory at 250 °C and 10 Pa, so the sort can change along the series. A product can fall back until its by-product leaves, or until a further step uses it up, which is assumed to take a second. An H atom that splits off an arriving molecule on a metal is assumed not to return. The layer is one packing in a small periodic cell, on an ideal slab, and a missing molecule repeats in every cell. A real layer has a range of gaps, and boundaries and dirt, and can spread aside to make room. A co-reactant can also change it, as by hydrolysing a silane's remaining ligands. So these numbers don't say whether a real film grows. No barrier in a layer has been checked against a measurement. Forty cases on layers were searched again, from another seed and with twice the effort. In r²SCAN+rVV10, 76 bound states moved by 0.06 eV on average (5% of the binding), and three were lower by 0.2 to 0.9 eV. 126 reactions' tops moved by 0.15 eV (13% of their mean distance from the gas's level): 12 were lower by 0.2 to 1.3 eV, and 14 higher by 0.2 to 1.0. So the fastest rate at 250 °C moved over a hundredfold on 17 of 75 faces. Both searches share their potentials and their rules for sites, and can miss the same path. These are calculated steps on ideal slabs, and no forecast of whether or where a film grows, even where the methods agree. A rule that we built on such steps called 22 of 50 published cases of selective deposition rightly (44%), where always saying “no selectivity” gets 25."], "members": [{"member": "amorphous Si₃N₄ with 4.3 NH₂ and 4.3 NH per nm²", "note": "[C₂H₃O₂]* + MoCp₂H₂ → H* + [C₂H₃O₂]MoH(C₅H₅)₂, where the inhibitor's group is in square brackets.", "rev-vdW-DF2": 2.31, "optB88-vdW": 2.0, "HSE06-D3(BJ)": 2.21, "ωB97M-V": 2.15}, {"member": "bare Mo(110)", "note": "MoCp₂H₂ → MoH(C₅H₅)₂* + H*. Somewhere on its path inhibitors have moved across the face, with no barrier calculated for that.", "r²SCAN+rVV10": -0.55, "rev-vdW-DF2": -0.38, "optB88-vdW": -0.37}, {"member": "bare W(110)", "note": "MoCp₂H₂ → MoH(C₅H₅)₂* + H*. Its top is a constrained structure, and no saddle. The single point of the reaction's top lies 0.30 eV below the run that made its structure, so the two are probably in different electronic states. Somewhere on its path inhibitors have moved across the face, with no barrier calculated for that.", "r²SCAN+rVV10": 2.99, "rev-vdW-DF2": 3.11, "optB88-vdW": 2.9}]}]}